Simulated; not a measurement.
{"formula": "Ca2Au3Sn", "space_group": "Pmm2", "property": "Bader charges", "method": {"name": "r²SCAN, with Bader's analysis of the density", "program": "our DFT code", "known_error": "In our tests on over 100 crystals, our DFT code's and VASP's mean charges of an element differed by 0.01 e in the median, and by about 0.3 e at most, in perchlorates, where our DFT code's match a calculation with all the electrons."}, "notes": ["Sites are numbered by element in the order of the structure's list, and are given only where an element's atoms differ by 0.05 e or more.", "A Bader charge is not an oxidation state: in a salt it's usually smaller, and in an alloy it also counts how the atoms share the space.", "Our own script averages the atoms' charges, and gives any maximum of the density on a bond between two like atoms of a non-metal or metalloid to those atoms.", "Electrons between the atoms, as in an electride, count as an atom's unless the density has a maximum there.", "The values leave out spin–orbit coupling."], "structure": {"cell": {"a": 3.58, "b": 4.762, "c": 8.194}, "sites": [["Ca", "1a", 0, 0, 0], ["Ca", "1b", 0, 0.5, 0.4515], ["Au", "1c", 0.5, 0, 0.3123], ["Au", "1c", 0.5, 0, 0.6493], ["Au", "1d", 0.5, 0.5, 0.1353], ["Sn", "1d", 0.5, 0.5, 0.8003]], "relaxed_in": "r²SCAN", "starting_structure": "a guess, made by putting other elements into a known structure and scaling its cell"}, "values": {"mean_charges_e": {"Ca": 1.44, "Au": -0.91, "Sn": -0.15}, "charges_of_unlike_sites_e": {"Au1": -0.83, "Au2": -0.94, "Au3": -0.96}, "mean_basin_volumes_Å3": {"Ca": 13.8, "Au": 28.1, "Sn": 27.7}}, "ground_state": {"method": "r²SCAN", "program": "our DFT code", "energy_above_hull_meV_per_atom": 29, "magnetic_order": "none"}, "run_times": {"this_property": ["Our DFT code, r²SCAN single point with Bader charges (6 atoms, 630 k-points): 38 s on 4 vCPUs (AMD EPYC)."]}}